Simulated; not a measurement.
{"material": "Immm K₂PtS₂(011) on F-43m LuNiSb(110)", "family": "junctions of semiconductors and insulators", "design": {"substrate": "LuNiSb", "film": "K2PtS2", "fit": 1}, "method": "One abrupt interface between two stoichiometric slabs in vacuum, at 0 K, with the film strained to the substrate. Indices are on the axes of each space group's standard setting. Each crystal was relaxed beforehand in r²SCAN+rVV10 in VASP. The learned potential PET-MAD ranked its faces and endings, and with D3 chose the arrangement, and but for magnetic metals and some other magnets set the film's thinning and inner displacements and each slab's far face, which DFT holds as they are. r²SCAN+rVV10 in our DFT code (PAW, 480 eV, dipole correction) relaxed up to 6 Å on each side of the interface, and the same atoms of each slab alone, for up to three pairs of endings. The values are those of the pair with the highest work of separation less the cost of its two cuts, which is the potential's less what the bare slabs gain in DFT. Band edges are those of the unstrained bulk crystals in HSE06, plus any spin–orbit shift from r²SCAN in VASP, lined up by the atoms' potentials in each slab's middle, and followed to the interface along any field there.", "check_against_measurements": {"summary": "The valence offsets were compared with published measurements on 103 pairs, whatever face was measured, and the conduction offsets on 40, many of them derived from measured gaps. They were 0.91 and 0.93 eV off (root mean square). Half of the valence offsets were within 0.38 eV, but 19 missed by over 1 eV, and the worst by 3.9 eV. Sorted afterwards, those with a face that is said to be made neutral by a partly filled plane, or with a warning of a field, did no better than predicting no change, and those with a gap of over 6 eV were about 1.2 eV off. The work and the dipole are unchecked. About a fifth of the library was added after this comparison: most of its magnets, ordered alloys and semimetals, every crystal of over 24 atoms, and those with Pr, Nd or a noble gas.", "properties": {"valence offset": {"bar": "missed, with a mean error in a change of 0.92 eV, against a bar of 0.35 and 1.76 for predicting no change", "least_change_taken_as_resolved": "0.95 eV"}, "conduction offset": {"bar": "missed, with a mean error in a change of 0.70 eV, against a bar of 0.35 and 1.42 for predicting no change", "least_change_taken_as_resolved": "0.95 eV"}}}, "known_limit": "Where our DFT code holds a lanthanide's 4f shell in the core, it uses pslibrary's PAW files with an added f projector. That projector was set by agreement with VASP, so a repeat in VASP isn't wholly independent. Our DFT code often warns that a k-mesh, which is shifted off Γ, lacks the crystal's symmetry. For 107 bulk crystals with that warning, the HSE06 gaps were within 0.1 eV of VASP's. Its effect on the slabs is untested.", "warnings": ["The 4f electrons of Lu are held in the core, as for a trivalent atom, by pslibrary's PAW files with an added f projector that was set by agreement with VASP.", "Nothing tests how far the two crystals would react in time, or whether this interface could be grown. Other faces, endings or oxygen contents can give very different values."], "caution": "Some of these results are doubtful; see the notes after them.", "substrate": {"formula": "LuNiSb", "space_group": "F-43m", "lattice_lengths_A": [6.199, 6.199, 6.199], "face": "(110)", "cells_in_the_ending": 1, "outer_planes_before_relaxing": "LuNiSb, LuNiSb at 2.2 Å", "on_the_relaxed_bare_face": "each element's outermost atom lies at a depth of 0.0 Å for Sb, 0.2 Å for Lu and 0.3 Å for Ni", "hse06_gap_eV": 0.34, "r2scan_rvv10_gap_without_spin_orbit_coupling_eV": 0.32, "spin_orbit_coupling_included": true, "bare_ionisation_energy_eV": 3.83, "bare_electron_affinity_eV": 3.48}, "film": {"formula": "K2PtS2", "space_group": "Immm", "lattice_lengths_A": [3.61, 7.057, 9.307], "face": "(011)", "cells_in_the_ending": 1, "outer_planes_before_relaxing": "K, S at 0.5 Å, Pt at 1.7 Å, S at 3.0 Å", "on_the_relaxed_bare_face": "each element's outermost atom lies at a depth of 0.0 Å for K, 0.3 Å for S and 1.6 Å for Pt", "note": "The lattice lengths are the unstrained crystal's, and the bare levels the strained film's.", "hse06_gap_eV": 2.4, "r2scan_rvv10_gap_without_spin_orbit_coupling_eV": 1.49, "spin_orbit_coupling_included": true, "bare_ionisation_energy_eV": 3.7, "bare_electron_affinity_eV": 1.29}, "fit": "5 cells of K₂PtS₂(011) on 4 of LuNiSb(110), with [11-1] along [001], in 108.7 Å² and 232 atoms; the film is strained by +3.9% and −0.7% in the plane and −0.9% along its normal", "values": {"valence_offset_eV": -1.88, "conduction_offset_eV": 0.18, "work_of_separation_J_per_m2": 1.04, "shortest_distance_across_A": 2.2, "interface_dipole_eV": -2.01, "alignment": "straddling (type I), with the lower conduction edge in LuNiSb and the higher valence edge in LuNiSb"}, "standard_errors": {}, "definitions": {"valence_offset_eV": "The film's valence edge less the substrate's.", "conduction_offset_eV": "The film's conduction edge less the substrate's.", "work_of_separation_J_per_m2": "The energy to part the interface into two relaxed slabs, with the film still strained.", "shortest_distance_across_A": "The shortest distance between an atom of the substrate and one of the film.", "interface_dipole_eV": "How far joining raises the film's levels against the substrate's, from where a common vacuum level puts them."}, "search": ["the learned potential PET-MAD, with D3's dispersion, relaxed 32 placings, and has a work of separation of 0.85 J/m² for this one", "LuNiSb ends, before relaxing and in one cell of its face, in LuNiSb, LuNiSb at 2.2 Å", "K₂PtS₂ ends, before relaxing and in one cell of its face, in K, S at 0.5 Å, Pt at 1.7 Å, S at 3.0 Å"], "other_endings": [], "bonding": "shortest distance across 2.20 Å (S–Ni, the film's atom first); contacts within 1.17 times their covalent radii and 0.7 Å of both atoms' shortest: S–Ni 2.8 per nm² at 2.20–2.33 Å, S–Lu 5.5 per nm² at 2.58–2.75 Å, K–Sb 6.4 per nm² at 3.13–3.70 Å, K–Ni 0.9 per nm² at 3.24 Å, Pt–Lu 0.9 per nm² at 3.31 Å", "structure": {"cell_A": [[0.0, 6.199, 0.0], [-17.532, 0.0, 0.0], [0.0, 0.0, 57.6]], "symbols": "Lu Ni Sb Lu Ni Sb Lu Ni Sb Lu Ni Sb Lu Ni Sb Lu Ni Sb Lu Ni Sb Lu Ni Sb Lu Ni Sb Lu Ni Sb Lu Ni Sb Lu Ni Sb Lu Ni Sb Lu Ni Sb Lu Ni Sb Lu Ni Sb Lu Ni Sb Lu Ni Sb Lu Ni Sb Lu Ni Sb Lu Ni Sb Lu Ni Sb Lu Ni Sb Lu Ni Sb Lu Ni Sb Lu Ni Sb Lu Ni Sb Lu Ni Sb Lu Ni Sb Lu Ni Sb Lu Ni Sb Lu Ni Sb Lu Ni Sb Lu Ni Sb Lu Ni Sb Lu Ni Sb Lu Ni Sb Lu Ni Sb Lu Ni Sb Lu Ni Sb Lu Ni Sb Lu Ni Sb Lu Ni Sb Lu Ni Sb K S Pt S K K S Pt S K K S Pt S K K S Pt S K K S Pt S K K S Pt S K K S Pt S K K S Pt S K K S Pt S K K S Pt S K K S Pt S K K S Pt S K K S Pt S K K S Pt S K K S Pt S K K S Pt S K K S Pt S K K S Pt S K K S Pt S K K S Pt S K", "substrate_atoms": 132, "positions_from_the_learned_potential_A": [[-13.15, 0.01, 6.72], [-10.96, 4.6, 6.86], [-13.15, 3.12, 6.63], [-10.96, 3.09, 8.89], [-13.15, 1.53, 8.92], [-10.96, 0.01, 8.91], [-13.15, 6.19, 11.11], [-10.96, 4.65, 11.1], [-13.15, 3.09, 11.1], [-10.96, 3.1, 13.29], [-13.15, 1.55, 13.29], [-10.96, 0.0, 13.29], [-13.15, 6.2, 15.48], [-10.96, 4.65, 15.48], [-13.15, 3.1, 15.48], [-10.96, 3.1, 17.67], [-13.15, 1.55, 17.67], [-10.96, 0.0, 17.67], [-13.15, 0.0, 19.86], [-10.96, 4.65, 19.86], [-13.15, 3.1, 19.86], [-10.96, 3.1, 22.06], [-13.15, 1.55, 22.06], [-10.96, 0.0, 22.06], [-13.17, 0.02, 24.28], [-10.97, 4.69, 24.23], [-13.17, 3.12, 24.24], [-10.96, 3.18, 26.4], [-13.16, 1.6, 26.45], [-10.97, 0.12, 26.45], [-13.1, 0.2, 28.86], [-10.94, 4.75, 28.42], [-13.14, 3.28, 28.55], [-8.77, 0.01, 6.72], [-6.57, 4.6, 6.86], [-8.77, 3.12, 6.63], [-6.57, 3.09, 8.89], [-8.77, 1.53, 8.92], [-6.57, 0.01, 8.91], [-8.77, 6.19, 11.11], [-6.57, 4.65, 11.1], [-8.77, 3.09, 11.1], [-6.57, 3.1, 13.29], [-8.77, 1.55, 13.29], [-6.57, 0.0, 13.29], [-8.77, 6.2, 15.48], [-6.57, 4.65, 15.48], [-8.77, 3.1, 15.48], [-6.57, 3.1, 17.67], [-8.77, 1.55, 17.67], [-6.57, 0.0, 17.67], [-8.77, 0.0, 19.86], [-6.57, 4.65, 19.86], [-8.77, 3.1, 19.86], [-6.57, 3.1, 22.06], [-8.77, 1.55, 22.06], [-6.57, 0.0, 22.06], [-8.76, 0.01, 24.26], [-6.58, 4.65, 24.25], [-8.76, 3.1, 24.22], [-6.55, 3.1, 26.43], [-8.76, 1.58, 26.42], [-6.58, 6.19, 26.49], [-8.78, 0.26, 28.77], [-6.55, 4.7, 28.71], [-8.76, 3.34, 28.47], [-4.38, 0.01, 6.72], [-2.19, 4.6, 6.86], [-4.38, 3.12, 6.63], [-2.19, 3.09, 8.89], [-4.38, 1.53, 8.92], [-2.19, 0.01, 8.91], [-4.38, 6.19, 11.11], [-2.19, 4.65, 11.1], [-4.38, 3.09, 11.1], [-2.19, 3.1, 13.29], [-4.38, 1.55, 13.29], [-2.19, 0.0, 13.29], [-4.38, 6.2, 15.48], [-2.19, 4.65, 15.48], [-4.38, 3.1, 15.48], [-2.19, 3.1, 17.67], [-4.38, 1.55, 17.67], [-2.19, 0.0, 17.67], [-4.38, 0.0, 19.86], [-2.19, 4.65, 19.86], [-4.38, 3.1, 19.86], [-2.19, 3.1, 22.06], [-4.38, 1.55, 22.06], [-2.19, 0.0, 22.06], [-4.39, 6.16, 24.23], [-2.18, 4.63, 24.22], [-4.39, 3.07, 24.22], [-2.19, 3.04, 26.37], [-4.37, 1.46, 26.37], [-2.17, 6.15, 26.42], [-4.3, 6.12, 28.66], [-2.2, 4.55, 28.54], [-4.36, 3.0, 28.49], [-17.53, 0.01, 6.72], [-15.34, 4.6, 6.86], [-0.0, 3.12, 6.63], [-15.34, 3.09, 8.89], [-0.0, 1.53, 8.92], [-15.34, 0.01, 8.91], [-0.0, 6.19, 11.11], [-15.34, 4.65, 11.1], [-0.0, 3.09, 11.1], [-15.34, 3.1, 13.29], [0.0, 1.55, 13.29], [-15.34, 0.0, 13.29], [0.0, 6.2, 15.48], [-15.34, 4.65, 15.48], [0.0, 3.1, 15.48], [-15.34, 3.1, 17.67], [0.0, 1.55, 17.67], [-15.34, 0.0, 17.67], [0.0, 0.0, 19.86], [-15.34, 4.65, 19.86], [0.0, 3.1, 19.86], [-15.34, 3.1, 22.06], [0.0, 1.55, 22.06], [-15.34, 0.0, 22.06], [-17.51, 6.18, 24.26], [-15.34, 4.66, 24.26], [-17.51, 3.08, 24.23], [-15.35, 3.16, 26.49], [-17.53, 1.5, 26.43], [-15.34, 0.05, 26.55], [-0.09, 0.04, 28.84], [-15.37, 4.76, 28.76], [-0.05, 3.11, 28.52], [-15.91, 4.72, 50.97], [-16.86, 1.67, 50.59], [-14.82, 1.47, 49.37], [-16.28, 6.19, 48.17], [-17.24, 3.04, 47.63], [-14.59, 0.85, 45.55], [-15.57, 3.9, 45.03], [-17.03, 2.41, 43.83], [-14.98, 2.17, 42.63], [-15.96, 5.22, 42.11], [-16.82, 1.73, 39.98], [-0.27, 4.78, 39.46], [-15.75, 4.54, 38.26], [-17.2, 3.05, 37.06], [-14.68, 1.14, 36.54], [-15.52, 3.97, 34.64], [-16.57, 0.62, 33.67], [-0.57, 5.97, 32.02], [-15.86, 5.76, 30.81], [-16.38, 2.75, 31.41], [-1.88, 3.48, 50.97], [-2.84, 0.43, 50.59], [-0.8, 0.23, 49.37], [-2.25, 4.95, 48.17], [-3.21, 1.8, 47.63], [-0.57, 5.81, 45.55], [-1.55, 2.66, 45.03], [-3.0, 1.17, 43.83], [-0.95, 0.93, 42.63], [-1.93, 3.98, 42.11], [-2.79, 0.49, 39.98], [-3.77, 3.54, 39.46], [-1.72, 3.3, 38.26], [-3.18, 1.81, 37.06], [-0.65, 6.1, 36.54], [-1.55, 2.77, 34.58], [-2.43, 5.85, 33.53], [-4.26, 5.18, 32.11], [-2.4, 5.62, 30.5], [-2.38, 2.54, 31.16], [-5.39, 2.24, 50.97], [-6.34, 5.39, 50.59], [-4.31, 5.19, 49.37], [-5.76, 3.71, 48.17], [-6.72, 0.56, 47.63], [-4.07, 4.57, 45.55], [-5.05, 1.42, 45.03], [-6.51, 6.13, 43.83], [-4.46, 5.89, 42.63], [-5.44, 2.74, 42.11], [-6.3, 5.45, 39.98], [-7.28, 2.3, 39.46], [-5.23, 2.06, 38.26], [-6.69, 0.57, 37.06], [-4.16, 4.86, 36.54], [-5.08, 1.47, 34.55], [-5.84, 4.54, 33.79], [-7.6, 3.48, 32.58], [-6.3, 4.73, 30.9], [-5.98, 1.58, 31.09], [-8.9, 1.0, 50.97], [-9.85, 4.15, 50.59], [-7.81, 3.95, 49.37], [-9.26, 2.47, 48.17], [-10.22, 5.52, 47.63], [-7.58, 3.33, 45.55], [-8.56, 0.18, 45.03], [-10.02, 4.89, 43.83], [-7.97, 4.65, 42.63], [-8.95, 1.5, 42.11], [-9.81, 4.21, 39.98], [-10.79, 1.06, 39.46], [-8.74, 0.82, 38.26], [-10.19, 5.53, 37.06], [-7.67, 3.62, 36.54], [-8.46, 0.15, 34.4], [-9.48, 3.1, 34.05], [-10.94, 1.72, 32.77], [-9.01, 1.69, 31.43], [-10.08, 4.66, 31.39], [-12.4, 5.96, 50.97], [-13.35, 2.91, 50.59], [-11.32, 2.71, 49.37], [-12.77, 1.23, 48.17], [-13.73, 4.28, 47.63], [-11.09, 2.09, 45.55], [-12.07, 5.14, 45.03], [-13.52, 3.65, 43.83], [-11.47, 3.41, 42.63], [-12.45, 0.26, 42.11], [-13.31, 2.97, 39.98], [-14.29, 6.02, 39.46], [-12.24, 5.78, 38.26], [-13.7, 4.29, 37.06], [-11.17, 2.38, 36.54], [-11.97, 5.15, 34.6], [-13.04, 1.81, 34.0], [-14.46, 0.56, 32.52], [-12.39, 0.38, 31.43], [-13.3, 3.64, 31.64]], "relaxed_positions_A": [[-13.15, 0.01, 6.72], [-10.96, 4.6, 6.86], [-13.15, 3.12, 6.63], [-10.96, 3.09, 8.89], [-13.15, 1.53, 8.92], [-10.96, 0.01, 8.91], [-13.15, 6.19, 11.11], [-10.96, 4.65, 11.1], [-13.15, 3.09, 11.1], [-10.96, 3.1, 13.29], [-13.15, 1.55, 13.29], [-10.96, 0.0, 13.29], [-13.15, 6.2, 15.48], [-10.96, 4.65, 15.48], [-13.15, 3.1, 15.48], [-10.96, 3.1, 17.67], [-13.15, 1.55, 17.67], [-10.96, 0.0, 17.67], [-13.15, 0.0, 19.86], [-10.96, 4.65, 19.86], [-13.15, 3.1, 19.86], [-10.96, 3.1, 22.06], [-13.15, 1.55, 22.06], [-10.96, 0.0, 22.06], [-13.16, 0.01, 24.28], [-10.96, 4.68, 24.23], [-13.17, 3.11, 24.24], [-10.97, 3.16, 26.4], [-13.17, 1.56, 26.44], [-10.95, 0.1, 26.49], [-13.15, 0.14, 28.8], [-10.94, 4.68, 28.41], [-13.15, 3.22, 28.54], [-8.77, 0.01, 6.72], [-6.57, 4.6, 6.86], [-8.77, 3.12, 6.63], [-6.57, 3.09, 8.89], [-8.77, 1.53, 8.92], [-6.57, 0.01, 8.91], [-8.77, 6.19, 11.11], [-6.57, 4.65, 11.1], [-8.77, 3.09, 11.1], [-6.57, 3.1, 13.29], [-8.77, 1.55, 13.29], [-6.57, 0.0, 13.29], [-8.77, 6.2, 15.48], [-6.57, 4.65, 15.48], [-8.77, 3.1, 15.48], [-6.57, 3.1, 17.67], [-8.77, 1.55, 17.67], [-6.57, 0.0, 17.67], [-8.77, 0.0, 19.86], [-6.57, 4.65, 19.86], [-8.77, 3.1, 19.86], [-6.57, 3.1, 22.06], [-8.77, 1.55, 22.06], [-6.57, 0.0, 22.06], [-8.77, 0.01, 24.26], [-6.58, 4.66, 24.22], [-8.76, 3.11, 24.22], [-6.54, 3.1, 26.38], [-8.75, 1.57, 26.43], [-6.57, 6.21, 26.45], [-8.7, 0.21, 28.85], [-6.53, 4.68, 28.55], [-8.72, 3.32, 28.43], [-4.38, 0.01, 6.72], [-2.19, 4.6, 6.86], [-4.38, 3.12, 6.63], [-2.19, 3.09, 8.89], [-4.38, 1.53, 8.92], [-2.19, 0.01, 8.91], [-4.38, 6.19, 11.11], [-2.19, 4.65, 11.1], [-4.38, 3.09, 11.1], [-2.19, 3.1, 13.29], [-4.38, 1.55, 13.29], [-2.19, 0.0, 13.29], [-4.38, 6.2, 15.48], [-2.19, 4.65, 15.48], [-4.38, 3.1, 15.48], [-2.19, 3.1, 17.67], [-4.38, 1.55, 17.67], [-2.19, 0.0, 17.67], [-4.38, 0.0, 19.86], [-2.19, 4.65, 19.86], [-4.38, 3.1, 19.86], [-2.19, 3.1, 22.06], [-4.38, 1.55, 22.06], [-2.19, 0.0, 22.06], [-4.38, 6.18, 24.24], [-2.18, 4.65, 24.22], [-4.38, 3.09, 24.2], [-2.19, 3.07, 26.37], [-4.37, 1.51, 26.38], [-2.18, 6.18, 26.42], [-4.34, 6.26, 28.74], [-2.19, 4.63, 28.55], [-4.36, 3.12, 28.47], [-17.53, 0.01, 6.72], [-15.34, 4.6, 6.86], [-0.0, 3.12, 6.63], [-15.34, 3.09, 8.89], [-0.0, 1.53, 8.92], [-15.34, 0.01, 8.91], [-0.0, 6.19, 11.11], [-15.34, 4.65, 11.1], [-0.0, 3.09, 11.1], [-15.34, 3.1, 13.29], [0.0, 1.55, 13.29], [-15.34, 0.0, 13.29], [0.0, 6.2, 15.48], [-15.34, 4.65, 15.48], [0.0, 3.1, 15.48], [-15.34, 3.1, 17.67], [0.0, 1.55, 17.67], [-15.34, 0.0, 17.67], [0.0, 0.0, 19.86], [-15.34, 4.65, 19.86], [0.0, 3.1, 19.86], [-15.34, 3.1, 22.06], [0.0, 1.55, 22.06], [-15.34, 0.0, 22.06], [-17.52, 6.19, 24.26], [-15.34, 4.66, 24.26], [-17.52, 3.09, 24.23], [-15.36, 3.15, 26.47], [-17.53, 1.52, 26.43], [-15.35, 0.04, 26.52], [-0.06, 0.08, 28.79], [-15.38, 4.74, 28.73], [-0.06, 3.14, 28.52], [-16.01, 4.62, 51.07], [-16.96, 1.57, 50.69], [-14.93, 1.37, 49.47], [-16.38, 6.08, 48.27], [-17.34, 2.93, 47.73], [-14.7, 0.74, 45.65], [-15.68, 3.79, 45.13], [-17.13, 2.3, 43.93], [-15.08, 2.06, 42.73], [-16.06, 5.11, 42.21], [-16.92, 1.63, 40.08], [-0.37, 4.68, 39.56], [-15.85, 4.43, 38.36], [-17.31, 2.95, 37.16], [-14.78, 1.04, 36.64], [-15.56, 3.89, 34.62], [-16.55, 0.58, 33.77], [-0.51, 5.95, 32.05], [-15.85, 5.67, 30.82], [-16.39, 2.69, 31.44], [-1.99, 3.38, 51.07], [-2.94, 0.33, 50.69], [-0.9, 0.13, 49.47], [-2.35, 4.84, 48.27], [-3.31, 1.7, 47.73], [-0.67, 5.7, 45.65], [-1.65, 2.55, 45.13], [-3.11, 1.06, 43.93], [-1.05, 0.82, 42.73], [-2.04, 3.87, 42.21], [-2.9, 0.39, 40.08], [-3.88, 3.44, 39.56], [-1.83, 3.19, 38.36], [-3.28, 1.71, 37.16], [-0.76, 6.0, 36.64], [-1.65, 2.66, 34.58], [-2.36, 5.8, 33.48], [-4.18, 5.46, 31.95], [-2.24, 5.81, 30.4], [-2.53, 2.67, 31.24], [-5.49, 2.14, 51.07], [-6.44, 5.29, 50.69], [-4.41, 5.08, 49.47], [-5.86, 3.6, 48.27], [-6.82, 0.46, 47.73], [-4.18, 4.46, 45.65], [-5.16, 1.31, 45.13], [-6.61, 6.02, 43.93], [-4.56, 5.78, 42.73], [-5.54, 2.63, 42.21], [-6.4, 5.35, 40.08], [-7.38, 2.2, 39.56], [-5.33, 1.95, 38.36], [-6.79, 0.47, 37.16], [-4.26, 4.76, 36.64], [-5.12, 1.29, 34.48], [-5.39, 4.33, 33.67], [-7.54, 3.52, 33.67], [-6.13, 5.74, 30.52], [-6.46, 2.56, 31.07], [-9.0, 0.9, 51.07], [-9.95, 4.05, 50.69], [-7.91, 3.84, 49.47], [-9.36, 2.36, 48.27], [-10.33, 5.41, 47.73], [-7.68, 3.22, 45.65], [-8.66, 0.07, 45.13], [-10.12, 4.78, 43.93], [-8.07, 4.54, 42.73], [-9.05, 1.39, 42.21], [-9.91, 4.11, 40.08], [-10.89, 0.96, 39.56], [-8.84, 0.71, 38.36], [-10.29, 5.43, 37.16], [-7.77, 3.52, 36.64], [-8.35, 0.21, 34.26], [-9.72, 2.91, 34.11], [-11.05, 1.46, 32.73], [-9.28, 0.95, 31.31], [-9.84, 4.15, 31.41], [-12.5, 5.86, 51.07], [-13.46, 2.81, 50.69], [-11.42, 2.61, 49.47], [-12.87, 1.12, 48.27], [-13.83, 4.17, 47.73], [-11.19, 1.98, 45.65], [-12.17, 5.03, 45.13], [-13.62, 3.54, 43.93], [-11.57, 3.3, 42.73], [-12.55, 0.15, 42.21], [-13.42, 2.87, 40.08], [-14.4, 5.92, 39.56], [-12.34, 5.67, 38.36], [-13.8, 4.19, 37.16], [-11.27, 2.28, 36.64], [-11.97, 5.04, 34.59], [-13.08, 1.67, 34.06], [-14.49, 0.43, 32.56], [-12.47, 0.15, 31.42], [-13.28, 3.46, 31.65]], "largest_force_eV_per_A": 0.072}, "notes_on_the_results": {"warnings": ["The joined cell has next to no gap in r²SCAN, so the offsets depend on how the states there are filled.", "The joined cell has rearranged, moving an atom of S in K₂PtS₂ by 3.4 Å, and another search could end elsewhere.", "The crystals have begun to react or mix, and the values include that. These atoms have lost at least half of their shortest bonds to their own crystal, and are bonded to the other: 1 S of K₂PtS₂ (from Pt to Ni) and 1 S of K₂PtS₂ (from Pt to Lu)."]}, "run_times": ["structure search with the learned potential PET-MAD and D3 (232 atoms): 377 s on 16 vCPUs (AMD EPYC).", "r²SCAN+rVV10 potentials and edges of a bulk crystal in our DFT code (3 atoms): 5 s on 16 vCPUs (AMD EPYC).", "HSE06 band edges of a bulk crystal in our DFT code (3 atoms): 75 s on 16 vCPUs (AMD EPYC).", "r²SCAN+rVV10 potentials and edges of a bulk crystal in our DFT code (5 atoms): 10 s on 16 vCPUs (Intel Xeon).", "HSE06 band edges of a bulk crystal in our DFT code (5 atoms): 16 s on 16 vCPUs (Intel Xeon).", "r²SCAN+rVV10 relaxation of a slab in our DFT code, 2 runs (232 atoms): 3,341 to 11,173 s each on 60 vCPUs (Intel Xeon).", "r²SCAN+rVV10 single point of a slab in our DFT code (232 atoms): 2,818 s on 60 vCPUs (Intel Xeon).", "r²SCAN+rVV10 relaxation of a slab in our DFT code (132 atoms): 8,040 s on 16 vCPUs (Intel Xeon).", "r²SCAN+rVV10 single point of a slab in our DFT code (132 atoms): 1,711 s on 16 vCPUs (Intel Xeon).", "r²SCAN+rVV10 relaxation of a slab in our DFT code (100 atoms): 231 s on 16 vCPUs (Intel Xeon).", "r²SCAN+rVV10 single point of a slab in our DFT code (100 atoms): 122 s on 16 vCPUs (Intel Xeon)."]}